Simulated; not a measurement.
{"reaction": "Ru(C2H5)Cp(CO)2 + Si(NH2)4 → Ru(NHSi(NH2)3)(C2H5)(CO)2 + CpH", "site": "Si(NH2)4 stands for an amino group. The surface is silicon nitride.", "what": "Exchange. It breaks Ru–C and H–N, and makes Ru–N and H–C.", "abbreviations": {"CpH": "cyclopentadiene, C5H6", "Cp": "cyclopentadienyl, C5H5"}, "about": "In area-selective deposition, unwanted growth often starts at a few sites or flaws of the surface that should stay bare. This is one first reaction at such a site, of a precursor, a fragment of one, an inhibitor, a co-reactant or a by-product. The second reactant is a small molecule that stands for one site of a surface, and its other groups only cap the bonds that would go on into the solid. It's free in the gas, so it lacks the solid's stiffness, crowding and neighbouring sites, and a cap that bends round and binds can set a value or a trend. Each molecule is taken as a monomer, though some dimerise, as many of Al's do. The entropies and rates are those of two free molecules, so they don't give a chance of sticking to a surface. The reaction was listed by rule, so the same pair may react faster in another way, and its molecules may never have been made. A complex may be held by a cap, and needn't be the lowest. Formulas show which atoms were joined at the start, and no multiple bonds.", "method": {"program": "PySCF 2.15.1, in Gaussian basis sets with density fitting. Elements beyond Kr have scalar-relativistic core potentials, and lighter ones no relativity.", "search": "The learned potential OrbMol-v2 searched each molecule's shapes, conformers and spins. It sought the path from random guesses with the bonds half made, and by drawing the free molecules together, and followed each saddle down on both sides. Isomers of one complex are taken to interconvert freely.", "structures": "The lowest few forms of each molecule and the lowest path's saddles were relaxed in ωB97X-D3(BJ), in def2-TZVP with def2-SVP on C and H. So were that path's intermediates, and the reactants' complex and the deepest one where the potential binds them by over 34 kJ/mol, in one whole spin. That functional also gave the harmonic vibrations (by finite differences), the dipoles, the Mayer bond orders and the Hirshfeld charges, whose free atoms are spherical, spin-restricted Hartree–Fock ones. A structure that is marked as repeated is ωB97X-V's instead, as are its vibrations.", "energies": "Single points on those structures in def2-TZVPD, with no counterpoise correction. ωB97M-V is the main method, and each molecule has the spin that is lowest in it. Open shells are unrestricted, and so is a singlet saddle, pair's complex or molecule with a partly filled d shell, where ωB97X-D3(BJ) finds that lower. Those states were tested for stability only in that functional, from which the others start. The d⁰ molecules of Cr, Ru and Os were tested too, unless a doubt says otherwise, but are taken as open shells only where all four functionals prefer that by 8 kJ/mol or more, since exact exchange favours it. Other singlet molecules are restricted and untested. r²SCAN has no exact exchange, and usually puts barriers too low. Spin–orbit coupling is left out, but for the levels of free O, OH and halogen atoms, which are from separate first-order PBE0 runs in our DFT code.", "thermal_terms": "Ideal gases at 1 bar, of rigid rotors with unscaled harmonic vibrations, each in one conformer. The entropy of modes under about 100 cm⁻¹ is damped by Grimme's formula. All the methods share these terms.", "rates": "Transition-state theory from the free reactants over each saddle, with Eckart's tunnelling. That is in series with their meeting, as hard spheres 5 Å across, and with the products' parting, by detailed balance with such a meeting (or for a single product, with its falling apart at kT/h). They're forward rates, in the limit of high pressure, with any complex in a steady state. An error of 10 kJ/mol changes one eightfold at 300 °C. The shared entropies' error can be tenfold too, and isn't in the spread."}, "known_errors": ["Against measurements on small molecules, ωB97M-V missed three of our five marks. Its reaction enthalpies are off by 7 kJ/mol on average (8%) in 27 cases with no transition metal, which passed, and by 20 (24%) in 14 with one, which missed. Its 16 rates of abstraction are off threefold on average, which passed. Its 12 other rates are off twentyfold, and their changes between like cases by 106%, which missed. The worst are its only two of transition metals: Ti(NMe2)4 with NH3 is ten million times too slow, for no known reason, and Fe(CO)4 with H2, which changes spin, 20,000 times too fast. Its 20 activation energies are off by 7 kJ/mol (42%), which missed. In that order CCSD(T), which lacks that Ti case, is off by 6%, 16%, elevenfold, eightfold and 21%. Four more cases have no calculated rate. Nearly all the rates are of silanes and germanes, and none is of Mo, W, Ru, Rh or Ir, nor of an exchange between centres, a silylation, an addition to an oxo or a transfer of O.", "In 47 random cases with a rate, most of them small, a separate search from other random starts gave one over ten times higher in 1 (2%), by 300,000 times, and over ten times lower in 2.", "DFT refines only the potential's lowest saddle for a stage, unless that fails. ", "No site's model was checked against a measurement on a surface. So a small difference between two sites may be chance."], "molecules": {"Ru(C2H5)Cp(CO)2": {"spin": "singlet", "reacting_bonds": ["Ru–C 2.25 Å, order 0.38; summed over that group's 5 donor atoms, 1.82"], "charges_e": ["Ru +0.33"], "dipole_D": 2.94, "symmetry_number": 1}, "Si(NH2)4": {"spin": "singlet", "reacting_bonds": ["H–N 1.01 Å, order 0.95"], "dipole_D": 0.01, "symmetry_number": 4}, "Ru(NHSi(NH2)3)(C2H5)(CO)2": {"repeated": "So it was repeated in ωB97X-V, which gave any structure and vibrations here. ", "spin": "singlet", "reacting_bonds": ["Ru–N 2.02 Å, order 0.63"], "charges_e": ["Ru +0.37"], "dipole_D": 4.59, "symmetry_number": 1}, "CpH": {"spin": "singlet", "reacting_bonds": ["H–C 1.11 Å, order 0.92"], "dipole_D": 0.49, "symmetry_number": 2}}, "reaction_enthalpy_at_298_K_kJ_mol": {"ωB97M-V": 116.5, "PW6B95-D3(BJ)": 112.8, "PBE0-D3(BJ)": 107.0, "r²SCAN-D4": 94.0, "range": "22.5 kJ/mol, 21% of their mean size", "signs": "agree"}, "of_which_zero_point_kJ_mol": -3.6, "reaction_entropy_at_298_K_J_mol_K": 9.9, "ωB97M-V_reaction_free_energy_at_1_bar_kJ_mol": {"100 °C": 113.4, "200 °C": 113.5, "300 °C": 113.8, "400 °C": 114.3}, "paths": [{"whole_spin": "singlet", "tries": 348, "path": "The lowest found. A lower one may exist.", "stages": [{"saddle_between": "the reactants' complex and the products' complex, by descents on the potential, whose saddle is like this one", "imaginary_mode_cm-1": "1178i", "enthalpy_over_the_free_reactants_at_298_K_kJ_mol": {"ωB97M-V": 100.7, "PW6B95-D3(BJ)": 95.9, "PBE0-D3(BJ)": 79.2, "r²SCAN-D4": 67.0, "range": "33.7 kJ/mol, 39% of their mean size", "signs": "agree"}, "of_which_zero_point_kJ_mol": -4.6, "entropy_at_298_K_J_mol_K": -200.4, "parting": ["Ru–C 2.65 Å, order 0.27; summed over that group's 5 donor atoms, 0.50", "H–N 1.44 Å, order 0.28"], "forming": ["Ru–N 2.12 Å, order 0.48", "H–C 1.31 Å, order 0.59"], "other_bonds_between_the_two": ["Ru–N 2.18 Å, order 0.39"], "charge_on_the_first_reactants_atoms_e": -0.08, "structure_Å": "Ru 0.00 0.00 0.00; C 0.14 -1.18 -1.73; H 0.85 -2.00 -1.52; H -0.85 -1.67 -1.87; C 0.54 -0.51 -3.04; H 0.55 -1.23 -3.88; H -0.16 0.30 -3.32; H 1.54 -0.06 -2.99; C 0.27 0.29 3.41; H 1.18 -0.08 3.90; C 0.23 1.26 2.32; H 1.08 1.86 1.99; C -1.10 1.51 2.03; H -1.48 2.30 1.37; C -1.93 0.59 2.80; H -2.97 0.81 3.04; C -1.01 -0.06 3.73; H -1.32 -0.77 4.50; C -1.12 1.15 -0.94; O -1.84 1.82 -1.53; C 1.53 0.95 -0.50; O 2.49 1.52 -0.78; N -0.53 -3.27 2.75; H -1.21 -3.99 2.93; H -0.39 -2.70 3.56; Si -0.52 -2.53 1.20; N -1.54 -1.22 0.80; H -2.38 -1.41 0.27; H -1.92 -0.36 1.89; N -0.65 -3.84 0.11; H -0.82 -3.69 -0.87; H -0.22 -4.73 0.31; N 1.02 -1.62 1.05; H 1.43 -1.33 1.93; H 1.72 -2.09 0.50"}], "lowest_complexes_found": [{"what": "the products' complex", "enthalpy_over_the_free_reactants_at_298_K_kJ_mol": {"ωB97M-V": 74.9, "PW6B95-D3(BJ)": 73.2, "PBE0-D3(BJ)": 69.7, "r²SCAN-D4": 57.2, "range": "17.7 kJ/mol, 26% of their mean size", "signs": "agree"}, "entropy_at_298_K_J_mol_K": -179.1, "parting": ["Ru–C 2.70 Å, order 0.19; summed over that group's 5 donor atoms, 0.39", "H–N 2.56 Å, order 0.00"], "forming": ["Ru–N 2.08 Å, order 0.56", "H–C 1.10 Å, order 0.88"], "other_bonds_between_the_two": ["Ru–N 2.18 Å, order 0.39"], "charge_on_the_first_reactants_atoms_e": 0.11}]}], "rates": {"°C": [100, 200, 300, 400], "log10_rate_constant_cm3_per_molecule_and_s": {"ωB97M-V": [-31.1, -28.0, -25.9, -24.5], "PW6B95-D3(BJ)": [-30.4, -27.4, -25.5, -24.1], "PBE0-D3(BJ)": [-28.0, -25.6, -24.0, -22.8], "r²SCAN-D4": [-26.3, -24.3, -22.9, -21.9], "range": [4.8, 3.7, 3.0, 2.6]}, "ωB97M-V_log10_chance_per_collision": [-21.5, -18.5, -16.5, -15.1], "ωB97M-V_limited_at_300_°C_by": "a saddle", "ωB97M-V_tunnelling_factor_at_the_highest_saddle": [1.0, 1.0, 1.0, 1.0]}, "doubts": ["Some of these results are doubtful; see the notes after them."], "notes_on_the_results": {"doubts": ["In the product the new group has bent back and binds the metal again (Ru–N 2.19 Å, order 0.36), which lowers its enthalpy and entropy. A surface may not allow that, unless it's by a neighbouring group of the site itself.", "The highest saddle is also held by another of the model's groups (Ru–N 2.18 Å, order 0.39). Unless that is a neighbouring group of the site itself, a surface may not offer it, so the saddle may lie too low."]}, "run_times": ["search over shapes, conformers and spins, with the learned potential OrbMol-v2, 4 runs (11 to 24 atoms): 20 to 264 s each on 4 vCPUs (AMD EPYC).", "ωB97X-D3(BJ) relaxations and vibrations, and single points in four functionals, in PySCF, 2 runs (13 to 22 atoms): 249 to 4,046 s each on 8 vCPUs (AMD EPYC).", "ωB97X-D3(BJ) relaxations and vibrations, and single points in four functionals, in PySCF (24 atoms): 3,968 s on 16 vCPUs (AMD EPYC).", "ωB97X-D3(BJ) relaxations and vibrations, and single points in four functionals, in PySCF (11 atoms): 154 s on 4 vCPUs (AMD EPYC).", "search for a reaction's path, with the learned potential OrbMol-v2, 3 runs (35 atoms): 2,094 to 2,836 s each on 16 vCPUs (AMD EPYC).", "ωB97X-D3(BJ) saddle search and vibrations, and single points in four functionals, in PySCF (35 atoms): 7,168 s on 32 vCPUs (Intel Xeon).", "ωB97X-D3(BJ) relaxation of a complex, its vibrations, and single points in four functionals, in PySCF (35 atoms): 9,161 s on 32 vCPUs (AMD EPYC).", "ωB97X-V relaxations and vibrations, and single points in four functionals, in PySCF (24 atoms): 3,937 s on 32 vCPUs (AMD EPYC)."]}